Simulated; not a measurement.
{"material": "Pm-3m Ca₃PN(110) on F-43m TbNiSb(110)", "family": "junctions of semiconductors and insulators", "design": {"substrate": "TbNiSb", "film": "Ca3PN", "fit": 1}, "method": "One abrupt interface between two stoichiometric slabs in vacuum, at 0 K, with the film strained to the substrate. Indices are on the axes of each space group's standard setting. Each crystal was relaxed beforehand in r²SCAN+rVV10 in VASP. The learned potential PET-MAD ranked its faces and endings, and with D3 chose the arrangement, and but for magnetic metals and some other magnets set the film's thinning and inner displacements and each slab's far face, which DFT holds as they are. r²SCAN+rVV10 in our DFT code (PAW, 480 eV, dipole correction) relaxed up to 6 Å on each side of the interface, and the same atoms of each slab alone, for up to three pairs of endings. The values are those of the pair with the highest work of separation less the cost of its two cuts, which is the potential's less what the bare slabs gain in DFT. Band edges are those of the unstrained bulk crystals in HSE06, plus any spin–orbit shift from r²SCAN in VASP, lined up by the atoms' potentials in each slab's middle, and followed to the interface along any field there.", "check_against_measurements": {"summary": "The valence offsets were compared with published measurements on 103 pairs, whatever face was measured, and the conduction offsets on 40, many of them derived from measured gaps. They were 0.91 and 0.93 eV off (root mean square). Half of the valence offsets were within 0.38 eV, but 19 missed by over 1 eV, and the worst by 3.9 eV. Sorted afterwards, those with a face that is said to be made neutral by a partly filled plane, or with a warning of a field, did no better than predicting no change, and those with a gap of over 6 eV were about 1.2 eV off. The work and the dipole are unchecked. About a fifth of the library was added after this comparison: most of its magnets, ordered alloys and semimetals, every crystal of over 24 atoms, and those with Pr, Nd or a noble gas.", "properties": {"valence offset": {"bar": "missed, with a mean error in a change of 0.92 eV, against a bar of 0.35 and 1.76 for predicting no change", "least_change_taken_as_resolved": "0.95 eV"}, "conduction offset": {"bar": "missed, with a mean error in a change of 0.70 eV, against a bar of 0.35 and 1.42 for predicting no change", "least_change_taken_as_resolved": "0.95 eV"}}}, "known_limit": "Where our DFT code holds a lanthanide's 4f shell in the core, it uses pslibrary's PAW files with an added f projector. That projector was set by agreement with VASP, so a repeat in VASP isn't wholly independent.", "warnings": ["The 4f electrons of Tb are held in the core, as for a trivalent atom, by pslibrary's PAW files with an added f projector that was set by agreement with VASP.", "Nothing tests how far the two crystals would react in time, or whether this interface could be grown. Other faces, endings or oxygen contents can give very different values."], "caution": "Some of these results are doubtful; see the notes after them.", "substrate": {"formula": "TbNiSb", "space_group": "F-43m", "lattice_lengths_A": [6.316, 6.316, 6.316], "face": "(110)", "cells_in_the_ending": 1, "outer_planes_before_relaxing": "TbNiSb, TbNiSb at 2.2 Å", "on_the_relaxed_bare_face": "each element's outermost atom lies at a depth of 0.0 Å for Sb, 0.1 Å for Tb and 0.3 Å for Ni", "hse06_gap_eV": 0.45, "r2scan_rvv10_gap_without_spin_orbit_coupling_eV": 0.43, "spin_orbit_coupling_included": true, "bare_ionisation_energy_eV": 3.85, "bare_electron_affinity_eV": 3.4}, "film": {"formula": "Ca3PN", "space_group": "Pm-3m", "lattice_lengths_A": [4.697, 4.697, 4.697], "face": "(110)", "cells_in_the_ending": 1, "outer_planes_before_relaxing": "Ca, CaPN at 1.7 Å (the cut goes through a plane of Ca₂, and leaves it partly filled, with Ca)", "on_the_relaxed_bare_face": "each element's outermost atom lies at a depth of 0.0 Å for Ca, 1.0 Å for N and 1.5 Å for P", "note": "The lattice lengths are the unstrained crystal's, and the bare levels the strained film's.", "hse06_gap_eV": 1.62, "r2scan_rvv10_gap_without_spin_orbit_coupling_eV": 1.11, "spin_orbit_coupling_included": false, "bare_ionisation_energy_eV": 2.05, "bare_electron_affinity_eV": 0.43}, "fit": "1 cell of Ca₃PN(110) on 1 of TbNiSb(110), with [001] along [1-10], in 28.2 Å² and 65 atoms; the film is strained by −4.9% and −4.9% in the plane and +2.7% along its normal", "values": {"valence_offset_eV": 0.38, "conduction_offset_eV": 1.55, "work_of_separation_J_per_m2": 1.37, "shortest_distance_across_A": 2.87, "interface_dipole_eV": -1.41, "alignment": "staggered (type II), with the lower conduction edge in TbNiSb and the higher valence edge in Ca₃PN"}, "standard_errors": {"valence_offset_eV": 0.2, "conduction_offset_eV": 0.2, "interface_dipole_eV": 0.2}, "definitions": {"valence_offset_eV": "The film's valence edge less the substrate's.", "conduction_offset_eV": "The film's conduction edge less the substrate's.", "work_of_separation_J_per_m2": "The energy to part the interface into two relaxed slabs, with the film still strained.", "shortest_distance_across_A": "The shortest distance between an atom of the substrate and one of the film.", "interface_dipole_eV": "How far joining raises the film's levels against the substrate's, from where a common vacuum level puts them.", "standard_errors": "Rough allowances for tied endings, a field in a slab, charge in r²SCAN's bands or a semimetal's gap on the k-mesh. They aren't statistical, and leave out the method's own error."}, "search": ["the learned potential PET-MAD, with D3's dispersion, relaxed 32 placings, and has a work of separation of 1.40 J/m² for this one", "TbNiSb ends, before relaxing and in one cell of its face, in TbNiSb, TbNiSb at 2.2 Å", "Ca₃PN ends, before relaxing and in one cell of its face, in Ca, CaPN at 1.7 Å (the cut goes through a plane of Ca₂, and leaves it partly filled, with Ca)", "the potential has no spin, and was given Y in place of Tb"], "other_endings": [], "bonding": "shortest distance across 2.87 Å (P–Tb, the film's atom first); contacts within 1.17 times their covalent radii and 0.7 Å of both atoms' shortest: P–Tb 3.5 per nm² at 2.87 Å, Ca–Sb 10.6 per nm² at 3.22–3.25 Å, Ca–Ni 3.5 per nm² at 3.37 Å, Ca–Tb 7.1 per nm² at 3.53 Å", "structure": {"cell_A": [[4.466, 0.0, 0.0], [0.0, 6.316, 0.0], [0.0, 0.0, 60.48]], "symbols": "Tb Ni Sb Tb Ni Sb Tb Ni Sb Tb Ni Sb Tb Ni Sb Tb Ni Sb Tb Ni Sb Tb Ni Sb Tb Ni Sb Tb Ni Sb Ca Ca P N Ca Ca Ca P N Ca Ca Ca P N Ca Ca Ca P N Ca Ca Ca P N Ca Ca Ca P N Ca Ca Ca P N Ca", "substrate_atoms": 30, "positions_from_the_learned_potential_A": [[2.23, 3.2, 7.8], [4.46, 1.51, 7.99], [2.23, 0.06, 7.74], [0.0, 6.31, 10.05], [2.23, 4.71, 10.04], [4.46, 3.17, 10.02], [2.23, 3.16, 12.27], [0.0, 1.58, 12.27], [2.23, 0.0, 12.27], [0.0, 0.0, 14.51], [2.23, 4.74, 14.51], [0.0, 3.16, 14.51], [2.23, 3.16, 16.74], [0.0, 1.58, 16.74], [2.23, 0.0, 16.74], [0.0, 0.0, 18.97], [2.23, 4.74, 18.97], [0.0, 3.16, 18.97], [2.23, 3.16, 21.2], [0.0, 1.58, 21.2], [2.23, 0.0, 21.2], [0.0, 6.3, 23.44], [2.23, 4.75, 23.41], [4.47, 3.14, 23.41], [2.23, 3.17, 25.6], [0.0, 1.54, 25.66], [2.23, 0.03, 25.71], [0.0, 0.02, 28.03], [2.23, 4.71, 27.76], [4.46, 3.24, 27.75], [2.23, 1.44, 52.74], [4.47, 3.99, 52.07], [4.46, 0.5, 51.27], [2.23, 3.44, 51.76], [2.23, 5.25, 50.01], [2.23, 2.23, 49.73], [0.0, 0.4, 48.21], [4.47, 3.63, 48.06], [2.23, 0.46, 48.21], [2.23, 2.03, 46.5], [2.23, 5.18, 46.5], [0.0, 3.6, 44.79], [0.0, 0.45, 44.79], [2.23, 3.6, 44.79], [2.23, 5.18, 43.09], [2.23, 2.03, 43.09], [0.0, 0.45, 41.38], [0.0, 3.6, 41.38], [2.23, 0.45, 41.38], [2.23, 2.03, 39.68], [2.23, 5.18, 39.68], [0.0, 3.6, 37.97], [0.0, 0.45, 37.97], [2.23, 3.6, 37.97], [2.23, 5.18, 36.27], [2.23, 2.03, 36.27], [0.0, 0.31, 34.47], [0.0, 3.64, 34.9], [2.24, 0.54, 34.43], [2.24, 2.63, 33.25], [2.23, 5.8, 32.28], [0.0, 4.01, 30.83], [4.46, 0.67, 30.96], [2.23, 3.74, 31.32], [2.23, 2.09, 29.81]], "relaxed_positions_A": [[2.23, 3.2, 7.8], [4.46, 1.51, 7.99], [2.23, 0.06, 7.74], [0.0, 6.31, 10.05], [2.23, 4.71, 10.04], [4.46, 3.17, 10.02], [2.23, 3.16, 12.27], [0.0, 1.58, 12.27], [2.23, 0.0, 12.27], [0.0, 0.0, 14.51], [2.23, 4.74, 14.51], [0.0, 3.16, 14.51], [2.23, 3.16, 16.74], [0.0, 1.58, 16.74], [2.23, 0.0, 16.74], [0.0, 0.0, 18.97], [2.23, 4.74, 18.97], [0.0, 3.16, 18.97], [2.23, 3.16, 21.2], [0.0, 1.58, 21.2], [2.23, 0.0, 21.2], [0.0, 6.31, 23.45], [2.23, 4.75, 23.41], [4.47, 3.15, 23.41], [2.23, 3.18, 25.6], [0.0, 1.53, 25.65], [2.23, 0.04, 25.72], [0.0, 0.01, 28.04], [2.23, 4.72, 27.73], [4.47, 3.23, 27.76], [2.23, 1.44, 52.81], [4.47, 3.98, 52.14], [4.46, 0.5, 51.34], [2.23, 3.44, 51.83], [2.23, 5.24, 50.08], [2.23, 2.23, 49.81], [0.0, 0.4, 48.28], [4.46, 3.63, 48.13], [2.23, 0.45, 48.28], [2.23, 2.02, 46.57], [2.23, 5.18, 46.57], [0.0, 3.6, 44.86], [0.0, 0.44, 44.86], [2.23, 3.6, 44.86], [2.23, 5.18, 43.16], [2.23, 2.02, 43.16], [0.0, 0.44, 41.45], [0.0, 3.6, 41.45], [2.23, 0.44, 41.45], [2.23, 2.02, 39.75], [2.23, 5.18, 39.75], [0.0, 3.6, 38.04], [0.0, 0.44, 38.04], [2.23, 3.6, 38.04], [2.23, 5.18, 36.34], [2.23, 2.02, 36.34], [0.0, 0.32, 34.63], [0.0, 3.65, 34.96], [2.23, 0.57, 34.42], [2.23, 2.67, 33.35], [2.23, 5.83, 32.3], [0.0, 3.97, 30.89], [4.47, 0.59, 30.85], [2.23, 3.71, 31.35], [2.23, 2.08, 29.82]], "largest_force_eV_per_A": 0.024}, "notes_on_the_results": {"warnings": ["Alone, the slab of Ca₃PN has states deep in its gap, as a face that isn't fully reconstructed does. Its bare levels, the dipole and the work may therefore be far from a real surface's, and so may the line-up where the crystals hardly bond.", "In r²SCAN's narrower gaps the two crystals' bands overlap, so charge that passes between them may make the offsets too small."]}, "run_times": ["structure search with the learned potential PET-MAD and D3 (65 atoms): 200 s on 16 vCPUs (AMD EPYC).", "r²SCAN+rVV10 potentials and edges of a bulk crystal in our DFT code, 2 runs (3 to 5 atoms): 4 to 6 s each on 16 vCPUs (AMD EPYC).", "HSE06 band edges of a bulk crystal in our DFT code (3 atoms): 18 s on 16 vCPUs (AMD EPYC).", "HSE06 band edges of a bulk crystal in our DFT code (5 atoms): 7 s on 16 vCPUs (AMD EPYC).", "r²SCAN+rVV10 relaxation of a slab in our DFT code, 2 runs (30 to 65 atoms): 71 to 431 s each on 16 vCPUs (Intel Xeon).", "r²SCAN+rVV10 single point of a slab in our DFT code, 2 runs (30 to 65 atoms): 51 to 141 s each on 16 vCPUs (Intel Xeon).", "r²SCAN+rVV10 relaxation of a slab in our DFT code (35 atoms): 172 s on 16 vCPUs (Intel Xeon).", "r²SCAN+rVV10 single point of a slab in our DFT code (35 atoms): 105 s on 16 vCPUs (Intel Xeon)."]}